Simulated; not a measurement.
{"formula": "La11Y5O24", "space_group": "C2", "property": "Bader charges", "method": {"name": "r²SCAN, with Bader's analysis of the density", "program": "our DFT code", "known_error": "In our tests on over 100 crystals, our DFT code's and VASP's mean charges of an element differed by 0.01 e in the median, and by about 0.3 e at most, in perchlorates, where our DFT code's match a calculation with all the electrons."}, "notes": ["A Bader charge is not an oxidation state: in a salt it's usually smaller, and in an alloy it also counts how the atoms share the space.", "Our own script averages the atoms' charges, and gives any maximum of the density on a bond between two like atoms of a non-metal or metalloid to those atoms.", "The remaining notes are on the crystal's structure and ground state.", "The gap in r²SCAN is typically 20 to 30% too narrow, by our tests."], "structure": {"cell": {"a": 15.718, "b": 11.13, "c": 11.132, "beta": 134.73}, "sites": [["La", "2a", 0, 0, 0], ["La", "2a", 0, 0.4984, 0], ["La", "2b", 0, 0.937, 0.5], ["La", "4c", 0.2164, 0.4661, 0.4687], ["La", "4c", 0.22, 0.9683, 0.9707], ["La", "4c", 0.2474, 0.7151, 0.7157], ["La", "4c", 0.2494, 0.2198, 0.779], ["Y", "2b", 0, 0.4321, 0.5], ["Y", "4c", 0.0005, 0.2191, 0.7487], ["Y", "4c", 0.0018, 0.7154, 0.7498], ["O", "4c", 0.0895, 0.5838, 0.4798], ["O", "4c", 0.0953, 0.8442, 0.9792], ["O", "4c", 0.0965, 0.0921, 0.7115], ["O", "4c", 0.0962, 0.3439, 0.2123], ["O", "4c", 0.1237, 0.3587, 0.7713], ["O", "4c", 0.1267, 0.0831, 0.2828], ["O", "4c", 0.1263, 0.8492, 0.4712], ["O", "4c", 0.1269, 0.5836, 0.974], ["O", "4c", 0.1284, 0.3151, 0.5094], ["O", "4c", 0.1344, 0.1244, 0.0101], ["O", "4c", 0.1348, 0.6225, 0.2612], ["O", "4c", 0.1353, 0.8141, 0.7584]], "relaxed_in": "r²SCAN", "starting_structure": "a guess, made by putting other elements into another crystal's structure, and relaxing or resizing it with learned potentials"}, "values": {"mean_charges_e": {"La": 2.09, "Y": 2.22, "O": -1.42}, "mean_basin_volumes_Å3": {"La": 19.9, "Y": 13.5, "O": 16.9}}, "ground_state": {"method": "r²SCAN", "program": "our DFT code", "energy_above_hull_meV_per_atom": 26, "magnetic_order": "none"}, "run_times": {"this_property": ["Our DFT code, r²SCAN single point with Bader charges (40 atoms, 4×4×4 k-mesh): 49 s on 16 vCPUs (AMD EPYC)."]}}